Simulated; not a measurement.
{"subject": "A step of wet etching: the Cd–S bond of Cd(OH)(H₂O)₂–SH, attacked in water by H₂O₂, as an oxidant, with 3 further water molecules", "context": "The cluster is a free molecule that stands for one site of CdS, with no lattice to hold it. A metal starts with at most four neighbours here, fewer than it has in many solids, and so may react far more easily than its film. Its levels include its uptake of water, which is taken to be fast, so they aren't like for like with a nonmetal's. It can take up only the case's own few waters, which it shares with any second metal, so it may still have too few. The etchant is met in peroxide baths. Clusters and etchants are crossed systematically, so this needn't be a workable etch, and one step's rate isn't a film's etch rate.", "cluster_smiles": "[OH][Cd:1](<-[OH2])(<-[OH2])[SH:2]", "etchant_smiles": "[OH:3][OH:4]", "numbered_atoms": "1 is the centre, 2 leaves it, and 3 or an atom like it attacks, and parts from 4. Protons on N, O, S and halogens are free to move, so the names are of the starting forms.", "total_charge": 0, "method": {"search": "A learned potential (OrbMol-v2), with a correction for the solvent that we fitted to DFT, searched at random for the complexes, intermediates and saddles, with protons passing directly or by way of the other molecules. It kept only paths on which the named etchant breaks the named bond, though a water may bind the centre too, and which leave the cluster's other bonds whole. So an attack by another of the molecules, on another bond or on a capping group may be faster. Most of that search ran on a quicker network that we taught to copy the potential, which then refined the lowest. A second search tried more of the waters on each metal, and other ways of sharing them and their protons, at the minima and saddles of the likelier paths, and a third did so again at those that then seemed to decide the barrier. DFT converged those that seemed clearly lower, and ωB97M-V chose among them. B3LYP-D4 binds each of a metal's ligands about 10 kJ/mol more weakly than ωB97M-V. That, and its liking for H₃O⁺, were then allowed for in choosing those forms, the paths and the side wells. All structures are closed shells, so no path by way of radicals, or of the solid's own electrons and holes, was searched.", "structures_and_vibrations": "B3LYP-D4 in PySCF, in a C-PCM continuum of water with SMD's radii (but at least 2 Å for metals), then converged the lowest candidates, followed each saddle downhill to both its ends by relaxations in short steps, and gave the vibrations, by differences of its forces. Its basis is def2-SVP on H to F, and def2-TZVP on heavier atoms without the main groups' f functions, with diffuse functions on N, chalcogens and halogens. Every structure, vibration and energy here is from DFT or beyond. ", "energies": "Final energies are single points by PySCF, in the def2-TZVPD basis with density fitting, in SMD's continuum of water at 25 °C, with SMD18's radii for Br and I and at least 2 Å for each metal. Elements past Kr have def2's scalar-relativistic core potentials, and there is no other relativity, no spin–orbit coupling and no counterpoise correction. The second continuum is C-PCM, with 1.2 times the van der Waals radii (1.32 Å for H, and at least 2.4 Å for metals) and no surface tensions. The values in a vacuum are on the same structures. There most ions with two or more negative charges don't bind their last electrons, which only the basis holds in.", "charges_and_bond_orders": "Charges, Wiberg's bond orders (both in intrinsic atomic orbitals) and frontier levels are ωB97M-V's in SMD. Atoms are numbered by their lines in that point's own structure, and angles are in degrees.", "free_energies": "A free energy adds to each method's energy the zero-point and thermal terms of a rigid rotor and harmonic oscillator, with Grimme's free-rotor entropy for soft modes, at 1 mol/L. Each state is the lowest arrangement that was found for it, with no symmetry number or entropy of conformers, so values are for one bond. Changes of conformer and of hydrogen bonds, the moves of protons away from an intermediate's centre or within the reactants' and products' complexes, and a metal's uptake of water are all taken to be fast.", "barriers_and_rates": "The barrier is the largest rise in free energy along the path, from the separate reactants, their complex, or any intermediate that is reached before that rise's top. B3LYP-D4, with estimated thermal terms, judges which minima off the path are so reached. But where such a minimum seemed deep enough to raise the barrier, and its way in lay within about 30 kJ/mol of that top, ωB97M-V at 25 °C settles it for all methods. Every method's barrier is along the path that is lowest by ωB97M-V, which needn't be its own lowest. Rates are Eyring's, with no tunnelling or recrossing. The continuum is that of pure water at 25 °C at every temperature, which is a rough stand-in for a hot or concentrated bath, and its own entropy is counted in the energy. Bringing molecules together costs a gas's entropy here, so a barrier from the separate reactants probably grows too fast with temperature, by roughly 15 kJ/mol in 100 K, and these rates give no reliable activation energy."}, "known_errors": "These calculations missed their check against measurements, in every method. On 31 measured rates of molecules in water, ωB97M-V's barriers are 13 kJ/mol (17%) off on average, which is over a hundredfold in rate. It orders 49 of 53 clearly different pairs of molecules' rates rightly, but its differences are about as far off as the measured ones are large. Against 19 etch rates of Si, Ge and their compounds, each taken as one site's barrier, it's 27 kJ/mol (30%) off, and orders only 16 of 21 clear pairs rightly, so it doesn't predict selectivities. Its 22 activation energies are 30 kJ/mol (51%) too low on average. No molecule tested an oxidation, fluoride's attack on Si, or any bond of Si or Ge but Si–O, and nothing tested HfO₂, ZrO₂, a low-k film or any III–V compound but AlN. For metals, ωB97M-V's barriers are 15 kJ/mol (29%) too low on average for eight exchanges on dissolved Al and Ga. Against nine etch rates of metals' oxides they are 44 (54%) too low, and order only 8 of 14 clear pairs rightly. In our oxidations by peroxides, ωB97M-V is on average 14 kJ/mol (about 12% of the barrier) above CCSD(T) at 100 highest saddles whose O–O is over 1.7 Å, by up to 49, but on average level with it at 292 shorter ones. So a barrier with a long O–O is probably too high, and its choice between two mechanisms with unlike O–O lengths is unreliable. The products' complex is the lowest oxidised form that was found, which may lie further steps beyond the last saddle. In our own tests, three new searches in place of the one, with an earlier and less thorough way of following them up, moved 102 barriers by 4 kJ/mol (6%) on average, 13 of them by over 10, and by at most 26. Converging and vibrating the structures again in a triple-zeta basis on every atom moved 21 smaller cases' barriers by 1.2 kJ/mol (1.4%) on average, and by at most 4. The forces leave out the grid's response. Adding it, on a finer grid, moved 34 structures' free energies by 0.3 kJ/mol on average (0.4% of a typical barrier), and by at most 3.", "separate_reactants": {"about": "The zero of every level is the cluster alone at 1 mol/L, and the etchant together with its waters at 1 mol/L, each in the continuum. Its metal has taken up no more water there, so the other levels include any that it then binds.", "cluster": {"centre": "Cd2", "centre's_charge": 1.44, "centre's_neighbours": [{"atoms": "Cd2–S5", "group": "SH, which leaves", "length_ang": 2.434, "bond_order": 0.43, "charge": -0.8, "hydrogen_bonds_accepted": 0}, {"atoms": "Cd2–O1", "group": "OH", "length_ang": 2.106, "bond_order": 0.26, "charge": -1.19, "hydrogen_bonds_accepted": 0, "angle_from_the_leaving_atom": 153}, {"atoms": "Cd2–O3", "group": "OH₂", "length_ang": 2.428, "bond_order": 0.06, "charge": -0.82, "hydrogen_bonds_accepted": 0, "angle_from_the_leaving_atom": 102}, {"atoms": "Cd2–O4", "group": "OH₂", "length_ang": 2.427, "bond_order": 0.06, "charge": -0.82, "hydrogen_bonds_accepted": 0, "angle_from_the_leaving_atom": 107}], "highest_filled_eV": -8.854, "lowest_empty_eV": 0.492, "imaginary_modes_counted_as_real_per_cm": ["48i", "17i"]}, "etchant_with_its_waters": {"molecules": "H₂O₂ + 3 H₂O", "highest_filled_eV": -10.452}}, "mechanism": "oxidation in several steps", "lowest_path_found": [{"point": "the reactants' complex", "molecules": "CdH₆SO₃ + H₂O₂ + 3 H₂O", "free_energy_at_25_C_kJ_per_mol": {"ωB97M-V": -2.6, "PBE0-D3(BJ)": -12.7, "r²SCAN-D4": -15.8, "LC-ωPBE-D3(BJ)": -1.0, "ωB97M-V in C-PCM": -15.8}, "energy_without_thermal_terms_by_ωB97M-V_kJ_per_mol": -83.6, "centre": "Cd2", "centre's_charge": 1.45, "centre's_neighbours": [{"atoms": "Cd2–S5", "group": "SH, which leaves", "length_ang": 2.439, "bond_order": 0.44, "charge": -0.8, "hydrogen_bonds_accepted": 0}, {"atoms": "Cd2–O1", "group": "OH₂", "length_ang": 2.362, "bond_order": 0.09, "charge": -0.85, "hydrogen_bonds_accepted": 0, "angle_from_the_leaving_atom": 114}, {"atoms": "Cd2–O3", "group": "OH₂", "length_ang": 2.382, "bond_order": 0.08, "charge": -0.8, "hydrogen_bonds_accepted": 1, "angle_from_the_leaving_atom": 111}, {"atoms": "Cd2–O4", "group": "OH", "length_ang": 2.158, "bond_order": 0.2, "charge": -1.0, "hydrogen_bonds_accepted": 2, "angle_from_the_leaving_atom": 141}]}, {"point": "saddle 1", "what": "Between the two ends of its descents, Cd2–O7 forms and Cd2–O9 breaks.", "unstable_mode_per_cm": "90i", "that_mode_mostly_changes": ["Cd2–O7"], "free_energy_at_25_C_kJ_per_mol": {"ωB97M-V": 17.4, "PBE0-D3(BJ)": 18.0, "r²SCAN-D4": 4.6, "LC-ωPBE-D3(BJ)": 22.6, "ωB97M-V in C-PCM": 3.3}, "energy_without_thermal_terms_by_ωB97M-V_kJ_per_mol": -60.2, "centre": "Cd2", "centre's_charge": 1.49, "centre's_neighbours": [{"atoms": "Cd2–S5", "group": "SH, which leaves", "length_ang": 2.503, "bond_order": 0.36, "charge": -0.78, "hydrogen_bonds_accepted": 1}, {"atoms": "Cd2–O3", "group": "OH₂", "length_ang": 2.385, "bond_order": 0.09, "charge": -0.84, "hydrogen_bonds_accepted": 0, "angle_from_the_leaving_atom": 105}, {"atoms": "Cd2–O4", "group": "OH₂", "length_ang": 2.377, "bond_order": 0.09, "charge": -0.83, "hydrogen_bonds_accepted": 0, "angle_from_the_leaving_atom": 109}, {"atoms": "Cd2–O7", "group": "O(O)", "length_ang": 2.784, "bond_order": 0.04, "charge": -0.61, "hydrogen_bonds_accepted": 2, "angle_from_the_leaving_atom": 172}, {"atoms": "Cd2–O8", "group": "OH₂", "length_ang": 2.386, "bond_order": 0.09, "charge": -0.83, "hydrogen_bonds_accepted": 0, "angle_from_the_leaving_atom": 105}, {"atoms": "Cd2–O9", "group": "OH₂", "length_ang": 2.4, "bond_order": 0.09, "charge": -0.85, "hydrogen_bonds_accepted": 0, "angle_from_the_leaving_atom": 113}]}, {"point": "intermediate 1", "what": "an intermediate with the bond whole, and a new group other than water on the metal", "molecules": "CdH₈SO₅ + 3 H₂O", "free_energy_at_25_C_kJ_per_mol": {"ωB97M-V": -3.7, "PBE0-D3(BJ)": -4.6, "r²SCAN-D4": -14.6, "LC-ωPBE-D3(BJ)": 2.3, "ωB97M-V in C-PCM": -16.8}, "energy_without_thermal_terms_by_ωB97M-V_kJ_per_mol": -79.7, "centre": "Cd2", "centre's_charge": 1.46, "centre's_neighbours": [{"atoms": "Cd2–S5", "group": "SH, which leaves", "length_ang": 2.46, "bond_order": 0.41, "charge": -0.81, "hydrogen_bonds_accepted": 0}, {"atoms": "Cd2–O1", "group": "OH₂", "length_ang": 2.438, "bond_order": 0.07, "charge": -0.83, "hydrogen_bonds_accepted": 0, "angle_from_the_leaving_atom": 105}, {"atoms": "Cd2–O4", "group": "OH₂", "length_ang": 2.375, "bond_order": 0.09, "charge": -0.84, "hydrogen_bonds_accepted": 0, "angle_from_the_leaving_atom": 115}, {"atoms": "Cd2–O6", "group": "O(O)", "length_ang": 2.224, "bond_order": 0.17, "charge": -0.69, "hydrogen_bonds_accepted": 1, "angle_from_the_leaving_atom": 139}, {"atoms": "Cd2–O9", "group": "OH₂", "length_ang": 2.525, "bond_order": 0.06, "charge": -0.8, "hydrogen_bonds_accepted": 1, "angle_from_the_leaving_atom": 103}]}, {"point": "saddle 2", "what": "Between the two ends of its descents, S5–O6 forms, Cd2–S5 breaks, O6–O7 breaks and H24 moves from O1 to O7.", "unstable_mode_per_cm": "444i", "that_mode_mostly_changes": ["O6–O7", "S5–O6"], "free_energy_at_25_C_kJ_per_mol": {"ωB97M-V": 120.0, "PBE0-D3(BJ)": 105.1, "r²SCAN-D4": 52.7, "LC-ωPBE-D3(BJ)": 149.3, "ωB97M-V in C-PCM": 112.0}, "energy_without_thermal_terms_by_ωB97M-V_kJ_per_mol": 50.2, "centre": "Cd2", "centre's_charge": 1.54, "centre's_neighbours": [{"atoms": "Cd2–S5", "group": "SH(O), which leaves", "length_ang": 2.598, "bond_order": 0.23, "charge": -0.56, "hydrogen_bonds_accepted": 0}, {"atoms": "Cd2–O1", "group": "OH₂", "length_ang": 2.348, "bond_order": 0.1, "charge": -0.86, "hydrogen_bonds_accepted": 0, "angle_from_the_leaving_atom": 137}, {"atoms": "Cd2–O3", "group": "OH₂", "length_ang": 2.384, "bond_order": 0.1, "charge": -0.83, "hydrogen_bonds_accepted": 0, "angle_from_the_leaving_atom": 97}, {"atoms": "Cd2–O4", "group": "OH₂", "length_ang": 2.34, "bond_order": 0.11, "charge": -0.8, "hydrogen_bonds_accepted": 0, "angle_from_the_leaving_atom": 124}, {"atoms": "Cd2–O6", "group": "O(O)(S)", "length_ang": 2.341, "bond_order": 0.09, "charge": -0.63, "hydrogen_bonds_accepted": 2, "angle_from_the_leaving_atom": 56}, {"atoms": "Cd2–O8", "group": "OH₂", "length_ang": 2.396, "bond_order": 0.09, "charge": -0.83, "hydrogen_bonds_accepted": 0, "angle_from_the_leaving_atom": 97}], "other_changing_bonds": [{"atoms": "O1–H24", "length_ang": 1.025, "bond_order": 0.67}, {"atoms": "S5–O6", "length_ang": 2.334, "bond_order": 0.43}, {"atoms": "O6–O7", "length_ang": 1.878, "bond_order": 0.55}, {"atoms": "O7–H24", "length_ang": 1.558, "bond_order": 0.19}]}, {"point": "the products' complex", "molecules": "CdH₁₀SO₆ + 2 H₂O", "free_energy_at_25_C_kJ_per_mol": {"ωB97M-V": -149.1, "PBE0-D3(BJ)": -141.3, "r²SCAN-D4": -156.5, "LC-ωPBE-D3(BJ)": -148.1, "ωB97M-V in C-PCM": -160.4}, "energy_without_thermal_terms_by_ωB97M-V_kJ_per_mol": -212.3, "centre": "Cd2", "centre's_charge": 1.55, "centre's_neighbours": [{"atoms": "Cd2–S5", "group": "SH(O), which leaves", "length_ang": 3.4, "bond_order": 0, "charge": 0.23, "hydrogen_bonds_accepted": 1}, {"atoms": "Cd2–O1", "group": "OH", "length_ang": 2.177, "bond_order": 0.22, "charge": -1.09, "hydrogen_bonds_accepted": 1}, {"atoms": "Cd2–O3", "group": "OH₂", "length_ang": 2.448, "bond_order": 0.08, "charge": -0.83, "hydrogen_bonds_accepted": 0}, {"atoms": "Cd2–O4", "group": "OH₂", "length_ang": 2.423, "bond_order": 0.08, "charge": -0.83, "hydrogen_bonds_accepted": 0}, {"atoms": "Cd2–O6", "group": "O(S)", "length_ang": 2.235, "bond_order": 0.17, "charge": -1.01, "hydrogen_bonds_accepted": 1}, {"atoms": "Cd2–O8", "group": "OH₂", "length_ang": 2.448, "bond_order": 0.07, "charge": -0.81, "hydrogen_bonds_accepted": 0}, {"atoms": "Cd2–O9", "group": "OH₂", "length_ang": 2.47, "bond_order": 0.07, "charge": -0.81, "hydrogen_bonds_accepted": 0}], "imaginary_modes_counted_as_real_per_cm": ["60i"]}], "barrier": {"at_25_C_kJ_per_mol": {"ωB97M-V": 123.7, "PBE0-D3(BJ)": 117.8, "r²SCAN-D4": 68.5, "LC-ωPBE-D3(BJ)": 150.3, "ωB97M-V in C-PCM": 129.0}, "range_over_the_methods_kJ_per_mol": 81.8, "that_range_as_percent_of_ωB97M-V's_barrier": 66, "by_ωB97M-V_it_runs": "from intermediate 1 to saddle 2", "its_parts_by_ωB97M-V_kJ_per_mol": {"energy_in_a_vacuum": 139.1, "the_continuum": -9.2, "zero_point_energy": -8.2, "thermal_enthalpy": -0.6, "minus_T_times_entropy": 2.6}, "the_same_rise_by_the_structures'_B3LYP-D4_kJ_per_mol": 99.2}, "rates": [{"celsius": 25, "barrier_by_ωB97M-V_kJ_per_mol": 123.7, "log10_of_the_rate_per_second_with_1_mol_per_L_of_etchant": {"ωB97M-V": -8.9, "PBE0-D3(BJ)": -7.8, "r²SCAN-D4": 0.8, "LC-ωPBE-D3(BJ)": -13.5, "ωB97M-V in C-PCM": -9.8}}, {"celsius": 80, "barrier_by_ωB97M-V_kJ_per_mol": 132.4, "log10_of_the_rate_per_second_with_1_mol_per_L_of_etchant": {"ωB97M-V": -6.7, "PBE0-D3(BJ)": -4.5, "r²SCAN-D4": 2.8, "LC-ωPBE-D3(BJ)": -11.1, "ωB97M-V in C-PCM": -6.2}}], "another_path": {"mechanism": "oxidation in several steps", "points": ["the reactants' complex", {"point": "saddle 3", "what": "Between the two ends of its descents, Cd2–O6 forms and H24 moves from O7 to O1.", "unstable_mode_per_cm": "704i", "that_mode_mostly_changes": ["O7–H24", "O1–H24"], "free_energy_at_25_C_kJ_per_mol": {"ωB97M-V": 6.4, "PBE0-D3(BJ)": 5.5, "r²SCAN-D4": -10.1, "LC-ωPBE-D3(BJ)": 9.0, "ωB97M-V in C-PCM": -1.5}, "energy_without_thermal_terms_by_ωB97M-V_kJ_per_mol": -53.7, "centre": "Cd2", "centre's_charge": 1.48, "centre's_neighbours": [{"atoms": "Cd2–S5", "group": "SH, which leaves", "length_ang": 2.492, "bond_order": 0.37, "charge": -0.76, "hydrogen_bonds_accepted": 1}, {"atoms": "Cd2–O1", "group": "OH₂", "length_ang": 2.243, "bond_order": 0.15, "charge": -0.95, "hydrogen_bonds_accepted": 0, "angle_from_the_leaving_atom": 163}, {"atoms": "Cd2–O4", "group": "OH₂", "length_ang": 2.468, "bond_order": 0.07, "charge": -0.83, "hydrogen_bonds_accepted": 0, "angle_from_the_leaving_atom": 93}, {"atoms": "Cd2–O6", "group": "OH(O)", "length_ang": 2.686, "bond_order": 0.04, "charge": -0.5, "hydrogen_bonds_accepted": 0, "angle_from_the_leaving_atom": 94}, {"atoms": "Cd2–O8", "group": "OH₂", "length_ang": 2.452, "bond_order": 0.07, "charge": -0.81, "hydrogen_bonds_accepted": 0, "angle_from_the_leaving_atom": 100}, {"atoms": "Cd2–O9", "group": "OH₂", "length_ang": 2.432, "bond_order": 0.07, "charge": -0.81, "hydrogen_bonds_accepted": 0, "angle_from_the_leaving_atom": 107}], "other_changing_bonds": [{"atoms": "O1–H24", "length_ang": 1.198, "bond_order": 0.45}, {"atoms": "O7–H24", "length_ang": 1.224, "bond_order": 0.41}]}, {"point": "intermediate 2", "what": "an intermediate with the bond whole, and a new group other than water on the metal", "molecules": "CdH₈SO₅ + 3 H₂O", "free_energy_at_25_C_kJ_per_mol": {"ωB97M-V": -0.8, "PBE0-D3(BJ)": -5.2, "r²SCAN-D4": -13.0, "LC-ωPBE-D3(BJ)": 1.7, "ωB97M-V in C-PCM": -17.0}, "energy_without_thermal_terms_by_ωB97M-V_kJ_per_mol": -77.3, "centre": "Cd2", "centre's_charge": 1.46, "centre's_neighbours": [{"atoms": "Cd2–S5", "group": "SH, which leaves", "length_ang": 2.458, "bond_order": 0.41, "charge": -0.81, "hydrogen_bonds_accepted": 0}, {"atoms": "Cd2–O1", "group": "OH", "length_ang": 2.201, "bond_order": 0.18, "charge": -0.99, "hydrogen_bonds_accepted": 2, "angle_from_the_leaving_atom": 137}, {"atoms": "Cd2–O4", "group": "OH₂", "length_ang": 2.357, "bond_order": 0.09, "charge": -0.83, "hydrogen_bonds_accepted": 0, "angle_from_the_leaving_atom": 108}, {"atoms": "Cd2–O6", "group": "OH(O)", "length_ang": 2.623, "bond_order": 0.05, "charge": -0.48, "hydrogen_bonds_accepted": 0, "angle_from_the_leaving_atom": 105}, {"atoms": "Cd2–O8", "group": "OH₂", "length_ang": 2.447, "bond_order": 0.07, "charge": -0.83, "hydrogen_bonds_accepted": 0, "angle_from_the_leaving_atom": 109}]}, {"point": "saddle 4", "what": "Between the two ends of its descents, S5–O6 forms, Cd2–O6 breaks, O6–O7 breaks and H15 moves from O4 to O7.", "unstable_mode_per_cm": "396i", "that_mode_mostly_changes": ["O6–O7", "S5–O6"], "free_energy_at_25_C_kJ_per_mol": {"ωB97M-V": 131.6, "PBE0-D3(BJ)": 103.9, "r²SCAN-D4": 50.2, "LC-ωPBE-D3(BJ)": 159.4, "ωB97M-V in C-PCM": 115.3}, "energy_without_thermal_terms_by_ωB97M-V_kJ_per_mol": 64.2, "centre": "Cd2", "centre's_charge": 1.51, "centre's_neighbours": [{"atoms": "Cd2–S5", "group": "SH(O), which leaves", "length_ang": 2.561, "bond_order": 0.27, "charge": -0.5, "hydrogen_bonds_accepted": 0}, {"atoms": "Cd2–O1", "group": "OH", "length_ang": 2.187, "bond_order": 0.2, "charge": -1.01, "hydrogen_bonds_accepted": 2, "angle_from_the_leaving_atom": 139}, {"atoms": "Cd2–O3", "group": "OH₂", "length_ang": 2.431, "bond_order": 0.08, "charge": -0.83, "hydrogen_bonds_accepted": 0, "angle_from_the_leaving_atom": 95}, {"atoms": "Cd2–O4", "group": "OH₂", "length_ang": 2.371, "bond_order": 0.09, "charge": -0.84, "hydrogen_bonds_accepted": 0, "angle_from_the_leaving_atom": 125}, {"atoms": "Cd2–O6", "group": "OH(O)(S)", "length_ang": 2.653, "bond_order": 0, "charge": -0.48, "hydrogen_bonds_accepted": 0, "angle_from_the_leaving_atom": 53}, {"atoms": "Cd2–O8", "group": "OH₂", "length_ang": 2.439, "bond_order": 0.08, "charge": -0.83, "hydrogen_bonds_accepted": 0, "angle_from_the_leaving_atom": 92}], "other_changing_bonds": [{"atoms": "S5–O6", "length_ang": 2.315, "bond_order": 0.41}, {"atoms": "O6–O7", "length_ang": 1.833, "bond_order": 0.6}]}, {"point": "intermediate 3", "what": "an intermediate with the bond whole, and no new group other than water on the metal, after the oxidant has split", "molecules": "CdH₈SO₅ + 3 H₂O", "free_energy_at_25_C_kJ_per_mol": {"ωB97M-V": -137.3, "PBE0-D3(BJ)": -143.1, "r²SCAN-D4": -153.3, "LC-ωPBE-D3(BJ)": -142.3, "ωB97M-V in C-PCM": -154.6}, "energy_without_thermal_terms_by_ωB97M-V_kJ_per_mol": -210.8, "centre": "Cd2", "centre's_charge": 1.52, "centre's_neighbours": [{"atoms": "Cd2–S5", "group": "SH(O), which leaves", "length_ang": 2.753, "bond_order": 0.16, "charge": 0.26, "hydrogen_bonds_accepted": 0}, {"atoms": "Cd2–O1", "group": "OH₂", "length_ang": 2.398, "bond_order": 0.09, "charge": -0.83, "hydrogen_bonds_accepted": 0, "angle_from_the_leaving_atom": 82}, {"atoms": "Cd2–O3", "group": "OH", "length_ang": 2.257, "bond_order": 0.17, "charge": -0.97, "hydrogen_bonds_accepted": 2, "angle_from_the_leaving_atom": 77}, {"atoms": "Cd2–O4", "group": "OH₂", "length_ang": 2.343, "bond_order": 0.1, "charge": -0.85, "hydrogen_bonds_accepted": 0, "angle_from_the_leaving_atom": 132}, {"atoms": "Cd2–O10", "group": "OH", "length_ang": 2.179, "bond_order": 0.2, "charge": -1.02, "hydrogen_bonds_accepted": 2, "angle_from_the_leaving_atom": 128}]}, {"point": "saddle 5", "what": "Between the two ends of its descents, H18 moves from O7 to O10.", "unstable_mode_per_cm": "75i", "that_mode_mostly_changes": ["O10–H18", "O7–H18"], "free_energy_at_25_C_kJ_per_mol": {"ωB97M-V": -146.0, "PBE0-D3(BJ)": -145.6, "r²SCAN-D4": -161.1, "LC-ωPBE-D3(BJ)": -149.8, "ωB97M-V in C-PCM": -160.2}, "energy_without_thermal_terms_by_ωB97M-V_kJ_per_mol": -206.8, "note": "By ωB97M-V, with the thermal terms, it lies under a neighbouring minimum, and so is no barrier from that side.", "centre": "Cd2", "centre's_charge": 1.52, "centre's_neighbours": [{"atoms": "Cd2–S5", "group": "SH(O), which leaves", "length_ang": 2.896, "bond_order": 0.11, "charge": 0.23, "hydrogen_bonds_accepted": 0}, {"atoms": "Cd2–O3", "group": "OH₂", "length_ang": 2.407, "bond_order": 0.08, "charge": -0.84, "hydrogen_bonds_accepted": 0, "angle_from_the_leaving_atom": 170}, {"atoms": "Cd2–O4", "group": "OH₂", "length_ang": 2.464, "bond_order": 0.07, "charge": -0.81, "hydrogen_bonds_accepted": 0, "angle_from_the_leaving_atom": 92}, {"atoms": "Cd2–O8", "group": "OH₂", "length_ang": 2.428, "bond_order": 0.08, "charge": -0.83, "hydrogen_bonds_accepted": 0, "angle_from_the_leaving_atom": 90}, {"atoms": "Cd2–O9", "group": "OH", "length_ang": 2.198, "bond_order": 0.2, "charge": -1.0, "hydrogen_bonds_accepted": 2, "angle_from_the_leaving_atom": 98}, {"atoms": "Cd2–O10", "group": "OH", "length_ang": 2.226, "bond_order": 0.18, "charge": -1.01, "hydrogen_bonds_accepted": 1, "angle_from_the_leaving_atom": 76}], "other_changing_bonds": [{"atoms": "O7–H18", "length_ang": 1.115, "bond_order": 0.53}, {"atoms": "O10–H18", "length_ang": 1.332, "bond_order": 0.34}], "other_imaginary_modes_counted_as_real_per_cm": ["126i"]}, {"point": "intermediate 4", "what": "an intermediate with the bond whole, and no new group other than water on the metal, after the oxidant has split", "molecules": "CdH₁₀SO₆ + 2 H₂O", "free_energy_at_25_C_kJ_per_mol": {"ωB97M-V": -147.1, "PBE0-D3(BJ)": -148.0, "r²SCAN-D4": -163.9, "LC-ωPBE-D3(BJ)": -148.0, "ωB97M-V in C-PCM": -160.0}, "energy_without_thermal_terms_by_ωB97M-V_kJ_per_mol": -220.4, "centre": "Cd2", "centre's_charge": 1.5, "centre's_neighbours": [{"atoms": "Cd2–S5", "group": "SH(O), which leaves", "length_ang": 2.665, "bond_order": 0.24, "charge": 0.28, "hydrogen_bonds_accepted": 0}, {"atoms": "Cd2–O1", "group": "OH₂", "length_ang": 2.402, "bond_order": 0.09, "charge": -0.83, "hydrogen_bonds_accepted": 0, "angle_from_the_leaving_atom": 101}, {"atoms": "Cd2–O3", "group": "OH₂", "length_ang": 2.43, "bond_order": 0.08, "charge": -0.82, "hydrogen_bonds_accepted": 0, "angle_from_the_leaving_atom": 162}, {"atoms": "Cd2–O4", "group": "OH₂", "length_ang": 2.465, "bond_order": 0.07, "charge": -0.82, "hydrogen_bonds_accepted": 0, "angle_from_the_leaving_atom": 96}, {"atoms": "Cd2–O9", "group": "OH", "length_ang": 2.235, "bond_order": 0.17, "charge": -1.01, "hydrogen_bonds_accepted": 2, "angle_from_the_leaving_atom": 111}, {"atoms": "Cd2–O10", "group": "OH₂", "length_ang": 2.411, "bond_order": 0.09, "charge": -0.86, "hydrogen_bonds_accepted": 0, "angle_from_the_leaving_atom": 78}]}, {"point": "saddle 6", "what": "Between the two ends of its descents, Cd2–S5 breaks and H18 moves from O10 to O7.", "unstable_mode_per_cm": "707i", "that_mode_mostly_changes": ["O10–H18", "O7–H18"], "free_energy_at_25_C_kJ_per_mol": {"ωB97M-V": -133.7, "PBE0-D3(BJ)": -138.0, "r²SCAN-D4": -150.0, "LC-ωPBE-D3(BJ)": -138.3, "ωB97M-V in C-PCM": -142.5}, "energy_without_thermal_terms_by_ωB97M-V_kJ_per_mol": -200.2, "centre": "Cd2", "centre's_charge": 1.53, "centre's_neighbours": [{"atoms": "Cd2–S5", "group": "SH(O), which leaves", "length_ang": 2.959, "bond_order": 0.1, "charge": 0.22, "hydrogen_bonds_accepted": 0}, {"atoms": "Cd2–O1", "group": "OH₂", "length_ang": 2.348, "bond_order": 0.09, "charge": -0.86, "hydrogen_bonds_accepted": 0, "angle_from_the_leaving_atom": 90}, {"atoms": "Cd2–O3", "group": "OH", "length_ang": 2.135, "bond_order": 0.26, "charge": -1.09, "hydrogen_bonds_accepted": 1, "angle_from_the_leaving_atom": 98}, {"atoms": "Cd2–O4", "group": "OH₂", "length_ang": 2.379, "bond_order": 0.09, "charge": -0.83, "hydrogen_bonds_accepted": 0, "angle_from_the_leaving_atom": 162}, {"atoms": "Cd2–O10", "group": "OH", "length_ang": 2.231, "bond_order": 0.17, "charge": -0.9, "hydrogen_bonds_accepted": 2, "angle_from_the_leaving_atom": 74}], "other_changing_bonds": [{"atoms": "O7–H18", "length_ang": 1.193, "bond_order": 0.44}, {"atoms": "O10–H18", "length_ang": 1.226, "bond_order": 0.42}]}, "the products' complex"], "barrier_at_25_C_kJ_per_mol": {"ωB97M-V": 135.3, "PBE0-D3(BJ)": 116.7, "r²SCAN-D4": 66.0, "LC-ωPBE-D3(BJ)": 160.3, "ωB97M-V in C-PCM": 132.3}}, "a_third_path": {"mechanism": "oxidation in several steps", "points": ["the reactants' complex", {"point": "saddle 7", "what": "Between the two ends of its descents, S5–O6 forms, O6–O7 breaks and H15 moves from O4 to O7.", "unstable_mode_per_cm": "397i", "that_mode_mostly_changes": ["O6–O7", "S5–O6"], "free_energy_at_25_C_kJ_per_mol": {"ωB97M-V": 132.2, "PBE0-D3(BJ)": 104.6, "r²SCAN-D4": 50.9, "LC-ωPBE-D3(BJ)": 160.3, "ωB97M-V in C-PCM": 116.0}, "energy_without_thermal_terms_by_ωB97M-V_kJ_per_mol": 64.7, "centre": "Cd2", "centre's_charge": 1.51, "centre's_neighbours": [{"atoms": "Cd2–S5", "group": "SH(O), which leaves", "length_ang": 2.563, "bond_order": 0.27, "charge": -0.5, "hydrogen_bonds_accepted": 0}, {"atoms": "Cd2–O1", "group": "OH", "length_ang": 2.188, "bond_order": 0.21, "charge": -1.01, "hydrogen_bonds_accepted": 2, "angle_from_the_leaving_atom": 138}, {"atoms": "Cd2–O3", "group": "OH₂", "length_ang": 2.429, "bond_order": 0.08, "charge": -0.83, "hydrogen_bonds_accepted": 0, "angle_from_the_leaving_atom": 95}, {"atoms": "Cd2–O4", "group": "OH₂", "length_ang": 2.37, "bond_order": 0.09, "charge": -0.84, "hydrogen_bonds_accepted": 0, "angle_from_the_leaving_atom": 125}, {"atoms": "Cd2–O8", "group": "OH₂", "length_ang": 2.439, "bond_order": 0.08, "charge": -0.83, "hydrogen_bonds_accepted": 0, "angle_from_the_leaving_atom": 91}], "other_changing_bonds": [{"atoms": "S5–O6", "length_ang": 2.315, "bond_order": 0.41}, {"atoms": "O6–O7", "length_ang": 1.834, "bond_order": 0.6}]}, "intermediate 3", "saddle 5", "intermediate 4", "saddle 6", "the products' complex"], "barrier_at_25_C_kJ_per_mol": {"ωB97M-V": 135.9, "PBE0-D3(BJ)": 117.4, "r²SCAN-D4": 66.6, "LC-ωPBE-D3(BJ)": 161.2, "ωB97M-V in C-PCM": 132.7}}, "starts_in_the_search": 7223, "doubts": ["Some of these results are doubtful; see the notes after them."], "series": ["Cd(OH)(H₂O)₂ bound to a chalcogen, in which what changes is the group that leaves", "Cd(OH)(H₂O)₂–SH with each etchant"], "structures_ang": {"the separate cluster": ["O -1.230 -1.822 -0.139", "Cd -0.392 0.016 0.456", "O -0.265 1.089 -1.719", "O 1.861 -0.698 -0.098", "S -0.197 1.925 1.953", "H -2.019 -1.991 0.397", "H -0.270 0.427 -2.430", "H -1.048 1.638 -1.887", "H 1.962 -1.656 0.026", "H 2.520 -0.301 0.495", "H -0.922 1.372 2.946"], "the reactants' complex": ["O -0.004 -0.414 -2.064", "Cd -0.233 1.705 -1.046", "O -1.696 0.823 0.614", "O 1.517 1.479 0.195", "S -1.365 3.349 -2.450", "O 1.148 0.748 2.643", "O -0.078 -0.012 2.575", "O 0.535 -2.182 1.157", "O 2.255 -0.904 -0.587", "O -1.766 -1.730 -0.421", "H -0.674 -0.991 -1.627", "H -0.279 -2.196 0.609", "H -2.389 1.438 0.899", "H 2.104 2.246 0.125", "H -2.586 -2.214 -0.599", "H -2.213 2.442 -2.977", "H 0.861 -0.733 -1.714", "H 0.196 -0.866 2.118", "H 1.229 -1.832 0.550", "H -1.147 0.610 1.419", "H 2.138 0.049 -0.280", "H 3.192 -1.025 -0.802", "H 1.278 1.078 1.682", "H -2.024 -0.870 -0.020"], "saddle 1": ["O 0.194 1.606 2.068", "Cd 0.021 -0.730 -0.624", "O -1.766 0.281 0.591", "O 2.286 -0.556 -1.325", "S -0.789 -3.046 -1.120", "O 2.176 2.004 -0.607", "O 0.728 1.954 -0.417", "O 1.021 -0.893 1.536", "O -0.404 0.808 -2.417", "O -2.881 -2.144 1.252", "H 1.985 -0.958 1.453", "H 2.433 0.415 -1.170", "H 0.424 2.340 2.656", "H 2.355 -0.681 -2.284", "H 2.292 2.707 -1.269", "H -1.607 -2.667 -2.123", "H 0.847 -0.001 1.930", "H -2.233 -0.489 0.997", "H -1.332 0.771 1.320", "H 0.468 1.867 1.120", "H 0.018 1.465 -1.771", "H -1.343 1.044 -2.463", "H -2.303 -2.568 0.574", "H -2.592 -2.528 2.095"], "intermediate 1": ["O -2.637 -0.637 0.883", "Cd -0.315 -0.429 1.597", "O -2.205 0.729 -1.445", "O -0.455 1.672 0.499", "S -0.418 -0.342 4.053", "O 0.012 -1.924 -0.017", "O 1.314 -2.580 0.097", "O 1.771 1.303 -1.100", "O 2.155 -0.184 1.134", "O 0.083 -0.526 -2.164", "H 2.312 1.842 -1.696", "H -1.449 0.268 -1.893", "H -3.220 -0.124 1.464", "H -1.163 1.559 -0.174", "H 0.367 1.752 -0.036", "H 0.917 -0.445 4.214", "H 1.880 -1.860 0.451", "H 0.211 -1.093 -2.939", "H -2.785 1.068 -2.143", "H 1.266 0.661 -1.663", "H -2.657 -0.168 0.013", "H 2.221 0.440 0.372", "H 2.726 0.159 1.837", "H 0.071 -1.144 -1.343"], "saddle 2": ["O 1.226 0.572 1.591", "Cd -0.778 0.261 0.408", "O -1.052 -1.741 1.673", "O -2.271 1.184 1.955", "S -1.503 -0.699 -1.896", "O 0.708 -0.665 -1.147", "O 2.418 -0.570 -0.377", "O -0.496 2.529 -0.310", "O 0.553 -3.066 -0.044", "O 1.112 1.682 -2.312", "H 1.462 1.510 1.648", "H -0.449 -2.359 1.179", "H -0.663 -1.646 2.556", "H -2.924 0.535 2.264", "H -2.794 1.911 1.579", "H -1.736 -1.949 -1.446", "H 0.753 1.695 -3.211", "H 2.798 0.069 -1.000", "H -1.327 2.910 -0.635", "H 0.073 2.403 -1.116", "H 0.680 -2.191 -0.528", "H 1.430 -3.298 0.295", "H 0.967 0.745 -1.974", "H 1.813 0.178 0.849"], "the products' complex": ["O -2.309 -0.188 -0.920", "Cd -0.178 -0.205 -0.481", "O -0.582 0.095 1.914", "O 0.114 2.190 -0.695", "S 2.632 -1.559 0.873", "O 2.013 -0.375 -0.073", "O 2.674 2.127 0.202", "O 0.450 -0.442 -2.836", "O -0.176 -2.650 -0.125", "O -3.147 0.728 1.353", "H -2.466 0.417 -1.660", "H -0.515 -0.748 2.388", "H -1.552 0.310 1.895", "H 1.039 2.344 -0.370", "H -0.463 2.648 -0.065", "H 2.213 -1.177 2.110", "H 2.544 1.130 0.117", "H 3.345 2.359 -0.458", "H 1.367 -0.755 -2.889", "H -0.074 -1.139 -3.263", "H 0.682 -2.738 0.346", "H -0.847 -2.899 0.530", "H -3.848 0.147 1.684", "H -2.915 0.379 0.422"], "saddle 3": ["O 0.584 -0.342 2.052", "Cd -0.644 -0.735 0.217", "O 0.917 2.763 -0.071", "O -1.447 1.576 0.543", "S -1.457 -0.821 -2.136", "O 1.914 -0.288 -0.468", "O 2.339 0.542 0.658", "O 0.015 -3.079 0.514", "O -2.514 -1.390 1.628", "O 0.951 1.324 -2.518", "H 0.166 0.369 2.561", "H 1.504 2.051 0.297", "H 0.896 2.543 -1.024", "H -0.618 2.099 0.370", "H -1.651 1.725 1.479", "H -0.715 -1.891 -2.487", "H 0.173 0.719 -2.586", "H 1.334 1.367 -3.407", "H 0.579 -3.153 1.301", "H 0.581 -3.366 -0.221", "H -3.158 -1.913 1.122", "H -3.008 -0.605 1.916", "H 1.757 0.357 -1.199", "H 1.503 0.149 1.460"], "intermediate 2": ["O -1.480 -1.254 0.038", "Cd -0.193 -0.499 1.657", "O 0.558 1.688 -1.558", "O 1.357 1.141 0.976", "S 0.359 -1.137 3.965", "O 1.362 -1.990 0.161", "O 0.441 -2.835 -0.567", "O -1.641 1.474 1.695", "O -1.993 1.059 -1.005", "O 2.243 -0.460 -1.846", "H -1.132 2.273 1.905", "H 0.666 2.555 -1.978", "H -2.258 -1.679 0.429", "H 1.128 1.430 0.055", "H 2.246 0.760 0.912", "H 0.231 -2.461 3.744", "H -0.426 -2.316 -0.421", "H 1.628 0.311 -1.879", "H -0.420 1.526 -1.481", "H -1.885 1.561 0.745", "H -1.884 0.097 -0.694", "H -2.758 1.085 -1.598", "H 2.122 -0.921 -2.690", "H 1.728 -1.405 -0.566"], "saddle 4": ["O -1.852 -1.008 -0.615", "Cd 0.215 -0.759 0.055", "O -0.433 -0.320 2.357", "O 0.199 1.612 0.038", "S 2.236 -2.204 0.678", "O 2.621 0.077 0.796", "O 2.755 1.904 0.738", "O 1.003 -0.521 -2.241", "O -1.540 -0.011 -3.032", "O -3.013 -0.082 1.558", "H -2.059 -1.951 -0.700", "H -1.411 -0.188 2.242", "H -0.343 -1.103 2.921", "H 0.082 1.948 -0.863", "H 1.143 1.836 0.291", "H 2.000 -2.204 2.005", "H 3.330 -0.014 0.134", "H 2.828 2.024 1.700", "H 0.163 -0.236 -2.685", "H 1.607 0.235 -2.310", "H -1.812 0.919 -3.021", "H -1.764 -0.368 -2.114", "H -3.293 0.831 1.395", "H -2.661 -0.418 0.674"], "intermediate 3": ["O 0.798 2.304 -0.645", "Cd -0.126 0.093 -0.578", "O -0.196 -2.042 -1.308", "O 1.553 -0.360 0.992", "S -0.068 0.393 -3.315", "O -0.278 0.132 2.974", "O -0.220 -1.209 -3.640", "O -1.439 3.296 0.496", "O 1.815 -2.945 0.165", "O -1.691 0.707 0.807", "H 0.078 2.830 -0.204", "H 1.504 -3.641 0.763", "H -1.057 -2.417 -1.072", "H 1.036 -0.279 1.832", "H -0.631 -0.642 3.435", "H 1.285 0.532 -3.320", "H -0.924 0.317 2.227", "H -0.224 -1.692 -2.684", "H -1.359 3.715 1.365", "H 1.562 2.360 -0.049", "H 1.027 -2.717 -0.413", "H -1.655 2.327 0.678", "H 1.741 -1.324 0.866", "H -2.531 0.260 0.630"], "saddle 5": ["O -1.429 2.833 -0.470", "Cd 0.198 -0.338 0.410", "O 2.008 -0.197 -1.170", "O -0.107 -2.697 -0.233", "S -1.632 -0.615 2.638", "O 0.259 -0.050 -3.220", "O -0.426 -1.188 3.598", "O 0.626 1.962 1.059", "O -1.247 0.308 -1.115", "O 1.488 -1.003 2.098", "H -1.224 3.366 -1.253", "H 0.264 0.762 -3.747", "H 2.514 -1.024 -1.194", "H -0.109 -3.275 0.546", "H 1.521 -0.155 -2.035", "H -1.593 0.711 2.932", "H -0.415 0.105 -2.482", "H 0.502 -1.149 2.982", "H -0.044 2.456 0.516", "H -1.447 1.874 -0.791", "H -2.056 -0.222 -1.058", "H 1.492 2.249 0.731", "H -0.978 -2.828 -0.640", "H 1.834 -1.886 1.899"], "intermediate 4": ["O 0.954 1.535 1.582", "Cd 0.082 -0.395 0.448", "O 1.573 0.347 -1.322", "O -0.115 -2.198 -1.220", "S -0.945 -1.763 2.491", "O -0.653 -0.075 -2.905", "O 0.332 -2.614 2.934", "O -0.891 3.106 0.406", "O -1.505 0.778 -0.602", "O 2.014 -1.572 1.282", "H 0.800 1.489 2.539", "H -1.111 0.225 -3.702", "H 0.970 0.336 -2.099", "H -0.873 -2.773 -1.034", "H 1.806 1.279 -1.191", "H -0.927 -0.678 3.321", "H -1.132 0.324 -2.105", "H 1.490 -2.093 1.982", "H -0.561 3.674 -0.306", "H 0.345 2.247 1.246", "H -2.378 0.466 -0.322", "H -1.200 2.251 -0.046", "H -0.378 -1.668 -2.006", "H 2.304 -2.227 0.630"], "saddle 6": ["O -0.847 0.985 -0.627", "Cd 1.109 -0.298 -0.430", "O 1.586 -0.515 -2.500", "O 2.379 1.658 0.042", "S -0.516 -2.752 -0.118", "O -0.816 0.307 -3.293", "O -0.825 -2.271 1.430", "O -2.638 -0.210 1.084", "O 1.080 1.970 2.419", "O 0.935 -0.659 1.764", "H -1.091 0.796 -1.565", "H 0.914 0.998 2.306", "H 1.773 -1.447 -2.687", "H 2.217 2.348 -0.620", "H 0.095 -0.071 -3.089", "H -1.510 -2.110 -0.785", "H -1.358 -0.455 -3.546", "H 0.037 -1.491 1.697", "H -2.775 0.308 1.892", "H -1.563 0.613 -0.054", "H 0.210 2.388 2.333", "H -2.077 -0.972 1.361", "H 1.954 1.979 0.879", "H 1.727 -1.100 2.106"], "saddle 7": ["O -1.843 -0.986 -0.574", "Cd 0.245 -0.685 0.004", "O -0.296 -0.355 2.349", "O 0.172 1.683 0.080", "S 2.331 -2.103 0.463", "O 2.668 0.180 0.647", "O 2.756 2.012 0.651", "O 0.925 -0.337 -2.312", "O -1.672 0.068 -2.982", "O -2.898 -0.066 1.657", "H -2.018 -1.934 -0.668", "H -0.146 -1.157 2.873", "H -1.283 -0.258 2.291", "H -0.004 2.051 -0.799", "H 1.125 1.921 0.288", "H 2.170 -2.155 1.801", "H 3.330 0.135 -0.067", "H 2.877 2.098 1.611", "H 0.055 -0.079 -2.714", "H 1.486 0.451 -2.377", "H -1.994 0.980 -2.944", "H -1.842 -0.316 -2.063", "H -3.541 -0.697 2.013", "H -2.601 -0.451 0.772"]}, "notes_on_the_results": {"doubts": ["For saddle 5: a further imaginary mode of 126i cm⁻¹ remained, though it was pushed along that mode and relaxed again."]}, "run_times": ["search by a learned potential (OrbMol-v2) plus a model of solvation (24 atoms): 874 s on 32 vCPUs (AMD EPYC).", "convergence of saddles, with the descents to their ends, by B3LYP-D4 in C-PCM water, in PySCF, 17 runs (24 atoms): 299 to 1,082 s each on 8 vCPUs (AMD EPYC, Intel Xeon).", "relaxation of the lowest candidates by B3LYP-D4 in C-PCM water, in PySCF, 14 runs (24 atoms): 106 to 640 s each on 8 vCPUs (AMD EPYC, Intel Xeon).", "search by a learned potential (OrbMol-v2) plus a model of solvation, 6 runs (11 to 24 atoms): 93 to 1,616 s each on 16 vCPUs (AMD EPYC).", "vibrations by B3LYP-D4 in C-PCM water, in PySCF, 18 runs (24 atoms): 676 to 1,380 s each on 16 vCPUs (AMD EPYC, Intel Xeon).", "def2-TZVPD single points in PySCF, in four functionals in SMD water, and in ωB97M-V also in C-PCM and a vacuum, 32 runs (3 to 24 atoms): 18 to 1,152 s each on 4 vCPUs (AMD EPYC, Intel Xeon).", "relaxation of the lowest candidates by B3LYP-D4 in C-PCM water, in PySCF, 6 runs (3 to 13 atoms): 17 to 1,677 s each on 4 vCPUs (AMD EPYC, Intel Xeon).", "vibrations by B3LYP-D4 in C-PCM water, in PySCF, 4 runs (3 to 13 atoms): 7 to 230 s each on 4 vCPUs (AMD EPYC, Intel Xeon).", "search by a learned potential (OrbMol-v2) plus a model of solvation, 2 runs (3 to 4 atoms): 10 to 60 s each on 4 vCPUs (AMD EPYC)."]}